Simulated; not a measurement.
{"series": "The 180° wall on (010), with the tetragonal pattern reversed and the polar layers in register, which is locally Pbca, moving so that the threefold oxygens pass through the cations' plane, into the next tetrahedron along c, with Al in place of a cation paired with a vacancy of O, with a charge of +1, at (0, 0, 0) and (0.25, −0.25, 0.25) of the non-polar parent's cell, in a supercell of 168 sites", "what_changes": "the crystal", "about": "These values are gathered from the members' own records, and the series may have further members that aren't given here. A pair of members is compared in the methods that have both. The methods disagree on it if two put it in opposite orders, each by more than any stated margin, and it's otherwise too close to tell if one is within that margin. Signs are counted likewise. A percentage is null where the mean size is within the margin. Agreement between methods doesn't show that they're right.", "quantities": [{"quantity": "the defect's binding energy to the wall, in eV", "methods_and_checks": ["Plane-wave PAW DFT at 0 K in the DFT code. The structures are r²SCAN+rVV10's, and the other methods are single points on those, scaled to their own lattices. No measured binding energy was found. In cells of 1.5 to 2.25 times the area, those of 54 cases in wurtzites changed on average by 7% of their mean size (one more took another form), three in PbTiO₃ by 27% and nine in HfO₂ by 23%."], "members": [{"member": "HfO₂", "r²SCAN+rVV10": -0.003, "r²SCAN": -0.004, "PBEsol": -0.003, "LDA": -0.002, "HSE06": -0.005}, {"member": "Hf₀.₅Zr₀.₅O₂ (ordered, in planes that alternate along c)", "r²SCAN+rVV10": -0.002, "r²SCAN": -0.001, "PBEsol": -0.002, "LDA": -0.002, "HSE06": -0.002}, {"member": "ZrO₂", "r²SCAN+rVV10": -0.004, "r²SCAN": -0.003, "PBEsol": -0.003, "LDA": -0.004, "HSE06": -0.003}], "agreement": {"margin": 0.02, "all methods": {"on_each_member's_sign": {"agree": 0, "disagree": 0, "too_close_to_tell": 3}, "on_each_pair's_order": {"agree": 0, "disagree": 0, "too_close_to_tell": 3}}, "r²SCAN against r²SCAN+rVV10": {"on_each_member's_sign": {"agree": 0, "disagree": 0, "too_close_to_tell": 3}, "on_each_pair's_order": {"agree": 0, "disagree": 0, "too_close_to_tell": 3}, "mean_difference": 0.000333, "mean_absolute_difference_as_percent_of_the_mean_size": null, "mean_absolute_difference_in_changes_between_members_as_percent_of_their_mean_size": null}, "PBEsol against r²SCAN+rVV10": {"on_each_member's_sign": {"agree": 0, "disagree": 0, "too_close_to_tell": 3}, "on_each_pair's_order": {"agree": 0, "disagree": 0, "too_close_to_tell": 3}, "mean_difference": 0.000333, "mean_absolute_difference_as_percent_of_the_mean_size": null, "mean_absolute_difference_in_changes_between_members_as_percent_of_their_mean_size": null}, "LDA against r²SCAN+rVV10": {"on_each_member's_sign": {"agree": 0, "disagree": 0, "too_close_to_tell": 3}, "on_each_pair's_order": {"agree": 0, "disagree": 0, "too_close_to_tell": 3}, "mean_difference": 0.000333, "mean_absolute_difference_as_percent_of_the_mean_size": null, "mean_absolute_difference_in_changes_between_members_as_percent_of_their_mean_size": null}, "HSE06 against r²SCAN+rVV10": {"on_each_member's_sign": {"agree": 0, "disagree": 0, "too_close_to_tell": 3}, "on_each_pair's_order": {"agree": 0, "disagree": 0, "too_close_to_tell": 3}, "mean_difference": -0.000333, "mean_absolute_difference_as_percent_of_the_mean_size": null, "mean_absolute_difference_in_changes_between_members_as_percent_of_their_mean_size": null}}}, {"quantity": "the barrier of the step through the defect, as the mean of its two directions, less the clean wall's, in eV", "methods_and_checks": ["Plane-wave PAW DFT at 0 K in the DFT code. The structures are r²SCAN+rVV10's, and the other methods are single points on those, scaled to their own lattices. These barriers are for a periodic cell, and none has been checked against a measurement. In AlN eight defects' effects on one changed by 100% of their mean size, on average, in a cell of twice the area."], "members": [{"member": "HfO₂", "note": "Switching carries one part of the defect along, and a wall that leaves it behind wasn't calculated.", "r²SCAN+rVV10": 0.202, "r²SCAN": 0.19, "PBEsol": 0.177, "LDA": 0.176, "HSE06": 0.176}, {"member": "Hf₀.₅Zr₀.₅O₂ (ordered, in planes that alternate along c)", "note": "Band 2 has more humps than its images resolve, so a lower form or path may have been missed. Switching carries one part of the defect along, and a wall that leaves it behind wasn't calculated.", "r²SCAN+rVV10": 0.142, "r²SCAN": 0.126, "PBEsol": 0.127, "LDA": 0.13, "HSE06": 0.103}, {"member": "ZrO₂", "note": "Band 1 has more humps than its images resolve, so a lower form or path may have been missed. Switching carries one part of the defect along, and a wall that leaves it behind wasn't calculated.", "r²SCAN+rVV10": 0.164, "r²SCAN": 0.178, "PBEsol": 0.166, "LDA": 0.132, "HSE06": 0.17}], "agreement": {"margin": 0.02, "all methods": {"on_each_member's_sign": {"agree": 3, "disagree": 0}, "on_each_pair's_order": {"agree": 1, "disagree": 0, "too_close_to_tell": 2}}, "r²SCAN against r²SCAN+rVV10": {"on_each_member's_sign": {"agree": 3, "disagree": 0}, "on_each_pair's_order": {"agree": 2, "disagree": 0, "too_close_to_tell": 1}, "mean_difference": -0.00467, "mean_absolute_difference_as_percent_of_the_mean_size": 8.3, "mean_absolute_difference_in_changes_between_members_as_percent_of_their_mean_size": 50.0}, "PBEsol against r²SCAN+rVV10": {"on_each_member's_sign": {"agree": 3, "disagree": 0}, "on_each_pair's_order": {"agree": 2, "disagree": 0, "too_close_to_tell": 1}, "mean_difference": -0.0127, "mean_absolute_difference_as_percent_of_the_mean_size": 8.3, "mean_absolute_difference_in_changes_between_members_as_percent_of_their_mean_size": 45.0}, "LDA against r²SCAN+rVV10": {"on_each_member's_sign": {"agree": 3, "disagree": 0}, "on_each_pair's_order": {"agree": 2, "disagree": 0, "too_close_to_tell": 1}, "mean_difference": -0.0233, "mean_absolute_difference_as_percent_of_the_mean_size": 13.8, "mean_absolute_difference_in_changes_between_members_as_percent_of_their_mean_size": 33.3}, "HSE06 against r²SCAN+rVV10": {"on_each_member's_sign": {"agree": 3, "disagree": 0}, "on_each_pair's_order": {"agree": 2, "disagree": 0, "too_close_to_tell": 1}, "mean_difference": -0.0197, "mean_absolute_difference_as_percent_of_the_mean_size": 14.0, "mean_absolute_difference_in_changes_between_members_as_percent_of_their_mean_size": 75.0}}}, {"quantity": "the highest climb to pass the defect, in the harder direction, less the clean wall's barrier, in eV", "methods_and_checks": ["Plane-wave PAW DFT at 0 K in the DFT code. The structures are r²SCAN+rVV10's, and the other methods are single points on those, scaled to their own lattices. These barriers are for a periodic cell, and none has been checked against a measurement. In AlN eight defects' effects on one changed by 100% of their mean size, on average, in a cell of twice the area."], "members": [{"member": "HfO₂", "note": "Switching carries one part of the defect along, and a wall that leaves it behind wasn't calculated.", "r²SCAN+rVV10": 0.315, "r²SCAN": 0.303, "PBEsol": 0.275, "LDA": 0.277, "HSE06": 0.295}, {"member": "Hf₀.₅Zr₀.₅O₂ (ordered, in planes that alternate along c)", "note": "Band 2 has more humps than its images resolve, so a lower form or path may have been missed. Switching carries one part of the defect along, and a wall that leaves it behind wasn't calculated.", "r²SCAN+rVV10": 0.284, "r²SCAN": 0.289, "PBEsol": 0.243, "LDA": 0.25, "HSE06": 0.287}, {"member": "ZrO₂", "note": "Band 1 has more humps than its images resolve, so a lower form or path may have been missed. Switching carries one part of the defect along, and a wall that leaves it behind wasn't calculated.", "r²SCAN+rVV10": 0.268, "r²SCAN": 0.253, "PBEsol": 0.238, "LDA": 0.242, "HSE06": 0.249}], "agreement": {"margin": 0.02, "all methods": {"on_each_member's_sign": {"agree": 3, "disagree": 0}, "on_each_pair's_order": {"agree": 1, "disagree": 0, "too_close_to_tell": 2}}, "r²SCAN against r²SCAN+rVV10": {"on_each_member's_sign": {"agree": 3, "disagree": 0}, "on_each_pair's_order": {"agree": 1, "disagree": 0, "too_close_to_tell": 2}, "mean_difference": -0.00733, "mean_absolute_difference_as_percent_of_the_mean_size": 3.7, "mean_absolute_difference_in_changes_between_members_as_percent_of_their_mean_size": 42.6}, "PBEsol against r²SCAN+rVV10": {"on_each_member's_sign": {"agree": 3, "disagree": 0}, "on_each_pair's_order": {"agree": 2, "disagree": 0, "too_close_to_tell": 1}, "mean_difference": -0.037, "mean_absolute_difference_as_percent_of_the_mean_size": 12.8, "mean_absolute_difference_in_changes_between_members_as_percent_of_their_mean_size": 23.4}, "LDA against r²SCAN+rVV10": {"on_each_member's_sign": {"agree": 3, "disagree": 0}, "on_each_pair's_order": {"agree": 2, "disagree": 0, "too_close_to_tell": 1}, "mean_difference": -0.0327, "mean_absolute_difference_as_percent_of_the_mean_size": 11.3, "mean_absolute_difference_in_changes_between_members_as_percent_of_their_mean_size": 25.5}, "HSE06 against r²SCAN+rVV10": {"on_each_member's_sign": {"agree": 3, "disagree": 0}, "on_each_pair's_order": {"agree": 1, "disagree": 0, "too_close_to_tell": 2}, "mean_difference": -0.012, "mean_absolute_difference_as_percent_of_the_mean_size": 4.8, "mean_absolute_difference_in_changes_between_members_as_percent_of_their_mean_size": 48.9}}}]}